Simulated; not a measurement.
{"material": "amorphous Si₇₅Al₁₀La₈Mg₇ oxide", "family": "silicate, aluminate and oxynitride glasses", "design": {"Al": 10, "Mg": 7, "Sr": 0, "La": 8, "Y": 0, "Sc": 0, "Ta": 0, "Ti": 0, "nitrogen": 0}, "nominal_atomic_percent": {"Si": 26.41, "Al": 3.52, "La": 2.82, "Mg": 2.46, "O": 64.79}, "method": "One small cell of this glass, which a learned potential quenched from the melt. r²SCAN in the DFT code relaxed the atoms without spin, in a cell whose volume the potential had set, and HSE06 was run on the result. A gap lies between a cell's highest filled and lowest empty levels at Γ, so tail and defect states count. The formation energy is from the elements' crystals and O₂ and N₂ molecules, with no correction. The quench is many orders of magnitude faster than any real melt's, and the glass has no hydrogen or pores, so a deposited film may be denser or lighter. This composition may crystallise or unmix when it is really melted.", "check_against_measurements": "None of these values has been checked against measurements.", "atoms_in_the_cell": {"Al": 4, "La": 2, "Mg": 2, "O": 53, "Si": 21}, "shows_crystalline_order": false, "formation_energy_ev_per_atom": -2.992, "r2scan_gap_ev": 4.625, "hse06_gap_ev": 5.851, "relaxation": {"converged": true, "steps": 6, "energy_change_ev": -0.113, "largest_force_left_ev_per_angstrom": 0.052}, "structure_from_the_learned_potential": {"cubic_cell_side_angstrom": 10.628, "positions_angstrom": {"Al": [[0.816, 7.289, 8.087], [2.379, 1.112, 2.18], [9.377, 8.857, 3.613], [0.917, 3.232, 3.89]], "La": [[2.05, 8.468, 4.243], [5.25, 6.927, 6.85]], "Mg": [[2.723, 4.451, 1.988], [10.162, 5.799, 2.852]], "O": [[2.897, 4.734, 10.563], [1.912, 2.77, 2.529], [9.363, 1.704, 5.566], [1.154, 6.516, 9.587], [0.954, 5.343, 1.47], [1.366, 4.866, 4.408], [4.196, 5.999, 8.52], [9.094, 1.556, 1.112], [2.694, 4.064, 6.63], [9.711, 7.617, 8.072], [3.863, 1.077, 1.336], [8.0, 10.256, 6.117], [0.037, 7.709, 3.306], [9.845, 3.531, 3.653], [9.39, 4.178, 7.644], [5.64, 4.732, 10.263], [4.316, 4.644, 2.982], [7.821, 8.218, 4.022], [3.506, 6.099, 5.13], [1.319, 6.436, 6.584], [3.57, 8.102, 2.666], [10.076, 10.263, 10.192], [5.373, 0.949, 9.865], [2.655, 0.224, 3.696], [10.242, 0.013, 7.421], [6.527, 0.637, 1.562], [4.548, 2.5, 7.839], [7.828, 1.818, 3.479], [4.951, 9.36, 0.706], [9.014, 10.133, 2.235], [9.778, 1.974, 9.048], [7.489, 6.387, 9.203], [3.404, 0.112, 8.328], [6.001, 6.264, 4.42], [1.675, 8.767, 8.104], [7.937, 6.186, 6.658], [10.214, 9.857, 4.818], [0.949, 0.312, 1.591], [3.798, 1.84, 5.492], [0.344, 4.064, 9.825], [5.788, 0.16, 7.385], [4.261, 6.872, 0.415], [7.874, 3.783, 5.423], [6.778, 4.273, 7.866], [3.823, 8.632, 6.547], [5.051, 4.169, 5.639], [6.131, 7.489, 2.121], [8.228, 5.919, 2.811], [8.267, 3.971, 10.006], [1.231, 2.027, 5.068], [2.101, 10.417, 6.098], [7.122, 8.419, 7.707], [7.987, 0.041, 8.752]], "Si": [[1.252, 5.236, 10.502], [5.137, 0.342, 0.732], [8.218, 7.181, 7.963], [10.101, 0.241, 1.058], [2.128, 5.333, 5.766], [9.611, 3.552, 9.159], [8.025, 4.537, 6.824], [9.568, 0.406, 8.845], [2.452, 1.016, 5.1], [4.038, 3.137, 6.44], [7.01, 4.817, 9.418], [7.205, 10.067, 7.487], [8.725, 2.732, 4.502], [4.747, 5.198, 4.364], [4.774, 0.967, 8.382], [2.786, 9.596, 7.356], [4.701, 7.97, 1.532], [9.544, 0.152, 5.949], [7.116, 6.94, 3.298], [7.968, 0.944, 2.146], [4.242, 5.608, 10.066]]}}, "structure_relaxed_by_dft": {"cubic_cell_side_angstrom": 10.628, "positions_angstrom": {"Al": [[0.818, 7.291, 8.084], [2.389, 1.113, 2.199], [9.348, 8.852, 3.604], [0.922, 3.227, 3.912]], "La": [[2.046, 8.471, 4.155], [5.216, 6.982, 6.808]], "Mg": [[2.745, 4.408, 1.954], [10.159, 5.823, 2.776]], "O": [[2.915, 4.734, 10.541], [1.921, 2.766, 2.553], [9.322, 1.701, 5.609], [1.14, 6.478, 9.564], [0.99, 5.344, 1.46], [1.354, 4.87, 4.418], [4.19, 6.015, 8.487], [9.13, 1.599, 1.156], [2.703, 4.056, 6.611], [9.709, 7.63, 8.061], [3.877, 1.069, 1.361], [7.988, 10.226, 6.156], [0.021, 7.737, 3.257], [9.847, 3.485, 3.655], [9.415, 4.229, 7.684], [5.642, 4.764, 10.268], [4.315, 4.652, 2.943], [7.788, 8.207, 3.972], [3.517, 6.086, 5.114], [1.354, 6.455, 6.582], [3.604, 8.102, 2.642], [10.126, 10.311, 10.208], [5.344, 0.976, 9.866], [2.632, 0.221, 3.714], [10.226, 0.016, 7.433], [6.557, 0.676, 1.523], [4.581, 2.508, 7.815], [7.81, 1.81, 3.509], [5.003, 9.374, 0.711], [9.002, 10.158, 2.235], [9.708, 1.985, 9.02], [7.525, 6.38, 9.227], [3.371, 0.157, 8.302], [6.008, 6.235, 4.396], [1.677, 8.773, 8.138], [7.941, 6.194, 6.667], [10.163, 9.87, 4.805], [0.944, 0.294, 1.651], [3.759, 1.797, 5.525], [0.352, 4.021, 9.881], [5.783, 0.127, 7.432], [4.237, 6.913, 0.363], [7.913, 3.814, 5.436], [6.819, 4.263, 7.896], [3.831, 8.68, 6.572], [5.05, 4.109, 5.57], [6.141, 7.42, 2.07], [8.24, 5.889, 2.802], [8.278, 3.991, 10.046], [1.21, 2.028, 5.1], [2.047, 10.375, 6.087], [7.095, 8.395, 7.739], [8.002, 10.615, 8.798]], "Si": [[1.269, 5.223, 10.497], [5.149, 0.355, 0.732], [8.216, 7.178, 7.977], [10.112, 0.27, 1.088], [2.138, 5.334, 5.761], [9.611, 3.564, 9.188], [8.047, 4.555, 6.85], [9.568, 0.403, 8.862], [2.408, 0.997, 5.12], [4.036, 3.125, 6.412], [7.022, 4.824, 9.442], [7.201, 10.035, 7.533], [8.724, 2.727, 4.521], [4.752, 5.181, 4.33], [4.757, 0.977, 8.373], [2.755, 9.609, 7.359], [4.731, 7.966, 1.499], [9.517, 0.141, 5.967], [7.122, 6.905, 3.263], [7.979, 0.976, 2.145], [4.244, 5.627, 10.032]]}}, "run_times": ["a learned potential's quench at 7 K/ps in LAMMPS, 4 melts to a run, 4 runs (398 to 401 atoms): 4,288 to 4,398 s each on 4 vCPUs (AMD EPYC).", "a learned potential's quench of 6 small cells in LAMMPS (82 atoms): 217 s on 4 vCPUs (AMD EPYC).", "r²SCAN relaxation, 6 runs (77 to 82 atoms): 22 to 125 s each on 16 vCPUs (AMD EPYC, Intel Xeon).", "r²SCAN single point, 6 runs (77 to 82 atoms): 6 to 21 s each on 16 vCPUs (AMD EPYC, Intel Xeon).", "HSE06 single point, 6 runs (77 to 82 atoms): 27 to 77 s each on 16 vCPUs (AMD EPYC, Intel Xeon)."]}